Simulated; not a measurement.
{"series": "H at the Σ7 (21-30)[0001] symmetric tilt boundary of hcp metals", "what_changes": "the host", "about": "These values are gathered from the members' own records, and the series may have further members that aren't given here. A pair of members is compared in the methods that have both. The methods disagree on it if two put it in opposite orders, each by more than any stated margin, and it's otherwise too close to tell if one is within that margin. Signs are counted likewise. A percentage is null where the mean size is within the margin. Agreement between methods doesn't show that they're right.", "quantities": [{"quantity": "segregation energy, in eV: the guest's lowest form at the boundary less its lowest in the bulk, so negative where it's bound", "methods_and_checks": [{"for": ["Co"], "about": "In our tests on 14 cases in metals, twice the area moved the lowest segregation energy by 0.04 eV on average (6% of the mean size, and at most 0.20 eV), and the change in the work of separation by 0.05 eV on average (5% of the mean size, and at most 0.39 eV). Harder searches on other potentials found a form over 0.05 eV lower, in the bulk or at the boundary, in none of 40 random cases, and on the faces in 1 of 40. This sort missed its lab check, of segregation energies in metals. Differences between guests' enthalpies in one metal were off by 0.43 eV, or 139% of their measured size. The median of three of our higher-energy boundaries stood for a polycrystal. Ours is the lowest site's energy at 0 K, while a measurement is made hot, and averages over many sites."}, {"for": ["Ru"], "about": "r²SCAN relaxations, from a learned potential's search, with the other methods as single points on those structures, scaled to their own lattices. They're at 0 K, with one guest in a small periodic cell. In our tests on 14 cases in metals, twice the area moved the lowest segregation energy by 0.04 eV on average (6% of the mean size, and at most 0.20 eV), and the change in the work of separation by 0.05 eV on average (5% of the mean size, and at most 0.39 eV). Harder searches on other potentials found a form over 0.05 eV lower, in the bulk or at the boundary, in none of 40 random cases, and on the faces in 1 of 40. This sort missed its lab check, of segregation energies in metals. Differences between guests' enthalpies in one metal were off by 0.43 eV, or 139% of their measured size. The median of three of our higher-energy boundaries stood for a polycrystal. Ours is the lowest site's energy at 0 K, while a measurement is made hot, and averages over many sites."}], "members": [{"member": "Co"}, {"member": "Ru", "r²SCAN": -0.31, "PBEsol": -0.31, "RPBE": -0.27}]}, {"quantity": "change in the ideal work of separation, in eV for each guest, when the boundary is parted into two free faces, with the guest in its lowest form on or just under either face", "methods_and_checks": [{"for": ["Co"], "about": "In our tests on 14 cases in metals, twice the area moved the lowest segregation energy by 0.04 eV on average (6% of the mean size, and at most 0.20 eV), and the change in the work of separation by 0.05 eV on average (5% of the mean size, and at most 0.39 eV). Harder searches on other potentials found a form over 0.05 eV lower, in the bulk or at the boundary, in none of 40 random cases, and on the faces in 1 of 40. This sort passed its lab check, of the sign of a guest's effect on cohesion in metals. Most of those measurements are loose, and the size of the change is unchecked."}, {"for": ["Ru"], "about": "r²SCAN relaxations, from a learned potential's search, with the other methods as single points on those structures, scaled to their own lattices. They're at 0 K, with one guest in a small periodic cell. In our tests on 14 cases in metals, twice the area moved the lowest segregation energy by 0.04 eV on average (6% of the mean size, and at most 0.20 eV), and the change in the work of separation by 0.05 eV on average (5% of the mean size, and at most 0.39 eV). Harder searches on other potentials found a form over 0.05 eV lower, in the bulk or at the boundary, in none of 40 random cases, and on the faces in 1 of 40. This sort passed its lab check, of the sign of a guest's effect on cohesion in metals. Most of those measurements are loose, and the size of the change is unchecked."}], "members": [{"member": "Co"}, {"member": "Ru", "note": "In r²SCAN, PBEsol and RPBE, on the faces, the cell without the guest is magnetic, which may be an artefact.", "r²SCAN": -0.59, "PBEsol": -0.53, "RPBE": -0.58}]}]}